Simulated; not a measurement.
{"series": "Single impacts of Ar on fluorinated monoclinic HfO₂(-111), with 18.3 F per nm², along the normal, aimed at point 2 of an evenly scattered sequence", "what_changes": "the impact's energy", "about": "These values are gathered from the members' own records, and the series may have further members that aren't given here. A pair of members is compared in the methods that have both. The methods disagree on it if two put it in opposite orders, each by more than any stated margin, and it's otherwise too close to tell if one is within that margin. Signs are counted likewise. A percentage is null where the mean size is within the margin. Agreement between methods doesn't show that they're right.", "quantities": [{"quantity": "the share of its energy that the projectile takes away, in %", "methods_and_checks": ["Each value is from one trajectory of a neutral atom into a slab at rest, by Born–Oppenheimer dynamics in VASP in the functional that is named. It hasn't been checked against measurements. The periodic cells are small, which can change what leaves and the damage. Such cells were tested against much larger ones with Ar, on a learned potential. Where either cell lost an atom off its top, both lost as many in about 70%. The counts of broken bonds differed by 28% of their mean. Bonds are judged by distance."], "members": [{"member": "25 eV", "note": "In r²SCAN: The Ar is reflected, and keeps 1.07 eV (4.3% of its energy). Nothing else leaves within 534 fs. Once relaxed, atoms of the slab that have moved by over 1 Å: none. The furthest move is 0.69 Å. Bonds between its remaining atoms that are broken: 1 Hf–F. New ones: none. That is only a rearrangement, within 0.2 eV of the untouched slab's energy. Its own record lists a doubt.", "r²SCAN": 4.3}, {"member": "50 eV", "note": "In r²SCAN: The Ar is reflected, and keeps 2.43 eV (4.9% of its energy). Knocked off the top: F. Once relaxed, atoms of the slab that have moved by over 1 Å: 5 F (the deepest began 1.1 Å beneath the host's top), of which 5 took a like atom's place. The furthest move is 2.63 Å. Bonds between its remaining atoms that are broken: 6 Hf–F. New ones: 3 Hf–F (2.16 to 2.19 Å).", "r²SCAN": 4.9}]}, {"quantity": "the projectile's greatest depth beneath the host's highest atom, in Å", "methods_and_checks": ["Each value is from one trajectory of a neutral atom into a slab at rest, by Born–Oppenheimer dynamics in VASP in the functional that is named. It hasn't been checked against measurements."], "members": [{"member": "25 eV", "note": "Its own record lists a doubt.", "r²SCAN": -0.73}, {"member": "50 eV", "r²SCAN": 1.09}]}, {"quantity": "the greatest kinetic energy of any of the slab's atoms, in eV", "methods_and_checks": ["Each value is from one trajectory of a neutral atom into a slab at rest, by Born–Oppenheimer dynamics in VASP in the functional that is named. It hasn't been checked against measurements."], "members": [{"member": "25 eV", "note": "Its own record lists a doubt.", "r²SCAN": 7.62}, {"member": "50 eV", "r²SCAN": 13.94}]}, {"quantity": "the potential energy at the step with the greatest force on the projectile, in eV", "methods_and_checks": ["Single points in VASP on structures from one r²SCAN trajectory for each member, counted from the slab at rest and the projectile far away. All the methods share those structures, and what an impact leaves is partly chance, so their agreement doesn't make a jump between members a trend. No such energy has been checked against a measurement."], "members": [{"member": "25 eV", "note": "Its own record lists a doubt.", "r²SCAN": 7.61, "r²SCAN+rVV10": 7.44, "PBEsol": 7.1, "RPBE": 8.27}, {"member": "50 eV", "r²SCAN": 18.67, "r²SCAN+rVV10": 18.39, "PBEsol": 17.54, "RPBE": 19.83, "HSE06": 18.77}], "agreement": {"margin": 0.2, "all methods": {"on_each_member's_sign": {"agree": 2, "disagree": 0}, "on_each_pair's_order": {"agree": 1, "disagree": 0}}, "r²SCAN+rVV10 against r²SCAN": {"on_each_member's_sign": {"agree": 2, "disagree": 0}, "on_each_pair's_order": {"agree": 1, "disagree": 0}, "mean_difference": -0.225, "mean_absolute_difference_as_percent_of_the_mean_size": 1.7, "mean_absolute_difference_in_changes_between_members_as_percent_of_their_mean_size": 1.0}, "PBEsol against r²SCAN": {"on_each_member's_sign": {"agree": 2, "disagree": 0}, "on_each_pair's_order": {"agree": 1, "disagree": 0}, "mean_difference": -0.82, "mean_absolute_difference_as_percent_of_the_mean_size": 6.2, "mean_absolute_difference_in_changes_between_members_as_percent_of_their_mean_size": 5.6}, "RPBE against r²SCAN": {"on_each_member's_sign": {"agree": 2, "disagree": 0}, "on_each_pair's_order": {"agree": 1, "disagree": 0}, "mean_difference": 0.91, "mean_absolute_difference_as_percent_of_the_mean_size": 6.9, "mean_absolute_difference_in_changes_between_members_as_percent_of_their_mean_size": 4.5}}}, {"quantity": "the lasting energy of the relaxed slab and of all that left it, in eV", "methods_and_checks": ["Single points in VASP on structures from one r²SCAN trajectory for each member, counted from the slab at rest and the projectile far away. All the methods share those structures, and what an impact leaves is partly chance, so their agreement doesn't make a jump between members a trend. No such energy has been checked against a measurement. The periodic cells are small, which can change what leaves and the damage. Such cells were tested against much larger ones with Ar, on a learned potential. Where either cell lost an atom off its top, both lost as many in about 70%. The counts of broken bonds differed by 28% of their mean. Bonds are judged by distance."], "members": [{"member": "25 eV", "note": "Its own record lists a doubt.", "r²SCAN": 0.04, "r²SCAN+rVV10": 0.09, "PBEsol": 0.05, "RPBE": -0.17}, {"member": "50 eV", "r²SCAN": 6.59, "r²SCAN+rVV10": 6.76, "PBEsol": 6.74, "RPBE": 5.67}], "agreement": {"margin": 0.3, "all methods": {"on_each_member's_sign": {"agree": 1, "disagree": 0, "too_close_to_tell": 1}, "on_each_pair's_order": {"agree": 1, "disagree": 0}}, "r²SCAN+rVV10 against r²SCAN": {"on_each_member's_sign": {"agree": 1, "disagree": 0, "too_close_to_tell": 1}, "on_each_pair's_order": {"agree": 1, "disagree": 0}, "mean_difference": 0.11, "mean_absolute_difference_as_percent_of_the_mean_size": 3.3, "mean_absolute_difference_in_changes_between_members_as_percent_of_their_mean_size": 1.8}, "PBEsol against r²SCAN": {"on_each_member's_sign": {"agree": 1, "disagree": 0, "too_close_to_tell": 1}, "on_each_pair's_order": {"agree": 1, "disagree": 0}, "mean_difference": 0.08, "mean_absolute_difference_as_percent_of_the_mean_size": 2.4, "mean_absolute_difference_in_changes_between_members_as_percent_of_their_mean_size": 2.1}, "RPBE against r²SCAN": {"on_each_member's_sign": {"agree": 1, "disagree": 0, "too_close_to_tell": 1}, "on_each_pair's_order": {"agree": 1, "disagree": 0}, "mean_difference": -0.565, "mean_absolute_difference_as_percent_of_the_mean_size": 17.0, "mean_absolute_difference_in_changes_between_members_as_percent_of_their_mean_size": 10.8}}}]}